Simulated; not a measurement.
{"formula": "Fr4OBr2", "space_group": "I4/mmm", "property": "orbital make-up of the electronic states", "method": {"name": "r²SCAN+rVV10, with Löwdin's projections of the states", "program": "our DFT code", "known_error": "In our tests on 61 crystals, our DFT code and VASP agreed within 0.05 eV on a centre and 1 point on a share nine times in ten, but another choice of orbitals often changes a share by 10 to 60% of itself, and typically moves a centre by 0.1 eV, or by 0.3 for an early metal's d and 0.7 for a metal's p."}, "notes": ["Our DFT code projects the states on free atoms' orbitals, made orthogonal by Löwdin's method, and our own script averages over energy, so counts and shares are approximate.", "A shell's centre is the mean energy of the middle 80% of its filled states, over all its element's atoms, and its marks are the means around their 10% and 90% points. Its count includes its share of the bonds, so a formally empty shell has one too.", "What a shell has below the lowest energy that is counted, as in the 2s bands of N, O and F, is left out, so its count can be short.", "Energies are from the valence-band top, and states are counted down to −12 eV. A shell may have gaps between its marks, so its centre is a mean and needn't be a level. Weight in a distant band can pull a mark far out, and the centre too.", "The shares of the highest filled and the lowest empty state are means over any states that are degenerate with them. Those within 0.3 eV can differ, since a flatter band nearby can outweigh that state.", "These states are calculated without spin–orbit coupling, which would split Br 4p.", "The remaining notes are on the crystal's structure and ground state.", "Nearly all the compounds of Fr from which the hull is built are copies of like elements' compounds, so a missing competing phase is likelier than usual."], "caution": "Some of these results are doubtful; see the notes after them.", "values": {"filled_shells": {"O 2p": {"electrons_per_atom": 5.5, "centre_eV": -0.78, "lower_mark_eV": -2.1, "upper_mark_eV": -0.1}, "Br 4p": {"electrons_per_atom": 5.8, "centre_eV": -3.97, "lower_mark_eV": -4.2, "upper_mark_eV": -3.8}}, "shares_within_0.3_eV_of_the_valence_band_top_percent": {"O 2p": 89, "the rest": 11}, "shares_within_0.3_eV_of_the_conduction_band_bottom_percent": {"Br 4p": 2, "O 2p": 1, "the rest": 97}, "shares_of_the_highest_filled_state_percent": {"O 2p": 90, "the rest": 10}, "shares_of_the_lowest_empty_state_percent": {"the rest": 100}}, "structure": {"cell": {"a": 5.832, "c": 18.324}, "sites": [["Fr", "4c", 0, 0.5, 0], ["Fr", "4e", 0, 0, 0.1553], ["O", "2a", 0, 0, 0], ["Br", "4e", 0, 0, 0.3627]], "relaxed_in": "r²SCAN+rVV10", "starting_structure": "a guess, made by putting other elements into another crystal's structure, with its cell estimated from like compounds, by learned potentials and a fit to DFT's volumes"}, "ground_state": {"method": "r²SCAN+rVV10", "program": "our DFT code", "energy_above_hull_meV_per_atom": 77, "magnetic_order": "none"}, "notes_on_the_results": {"notes": ["The rest of the states lies in shells that aren't named, such as most elements' outer s, or in no orbital, as between the atoms. At the conduction-band bottom it is so large that the named shells are a poor description. Most metals' empty p shells aren't projected on, so their neighbours' counts and shares take in part of that weight.", "The remaining notes are on the crystal's structure and ground state.", "In r²SCAN+rVV10, a gap as narrow as this crystal's is often half the real one, or less."]}, "run_times": {"this_property": ["Our DFT code, r²SCAN+rVV10 single point with density of states (7 atoms, 6×6×6 k-mesh, 10×10×10 k-mesh for the density of states): 17 s on 16 vCPUs (AMD EPYC)."]}}